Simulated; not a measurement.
{"material": "I-42d SiO₂(100) on Ia-3 In₂O₃(110)", "family": "junctions of semiconductors and insulators", "design": {"substrate": "In2O3", "film": "SiO2 I-42d", "fit": 1}, "method": "One abrupt interface between two stoichiometric slabs in vacuum, at 0 K, with the film strained to the substrate. Indices are on the axes of each space group's standard setting. Each crystal was relaxed beforehand in r²SCAN+rVV10 in VASP. The learned potential PET-MAD ranked its faces and endings, and with D3 chose the arrangement, and but for magnetic metals and some other magnets set the film's thinning and inner displacements and each slab's far face, which DFT holds as they are. r²SCAN+rVV10 in our DFT code (PAW, 480 eV, dipole correction) relaxed up to 6 Å on each side of the interface, and the same atoms of each slab alone, for up to three pairs of endings. The values are those of the pair with the highest work of separation less the cost of its two cuts, which is the potential's less what the bare slabs gain in DFT. Band edges are those of the unstrained bulk crystals in HSE06, plus any spin–orbit shift from r²SCAN in VASP, lined up by the atoms' potentials in each slab's middle, and followed to the interface along any field there.", "check_against_measurements": {"summary": "The valence offsets were compared with published measurements on 103 pairs, whatever face was measured, and the conduction offsets on 40, many of them derived from measured gaps. They were 0.91 and 0.93 eV off (root mean square). Half of the valence offsets were within 0.38 eV, but 19 missed by over 1 eV, and the worst by 3.9 eV. Sorted afterwards, those with a face that is said to be made neutral by a partly filled plane, or with a warning of a field, did no better than predicting no change, and those with a gap of over 6 eV were about 1.2 eV off. The work and the dipole are unchecked. About a fifth of the library was added after this comparison: most of its magnets, ordered alloys and semimetals, every crystal of over 24 atoms, and those with Pr, Nd or a noble gas.", "properties": {"valence offset": {"bar": "missed, with a mean error in a change of 0.92 eV, against a bar of 0.35 and 1.76 for predicting no change", "least_change_taken_as_resolved": "0.95 eV"}, "conduction offset": {"bar": "missed, with a mean error in a change of 0.70 eV, against a bar of 0.35 and 1.42 for predicting no change", "least_change_taken_as_resolved": "0.95 eV"}}}, "known_limit": "Our DFT code often warns that a k-mesh, which is shifted off Γ, lacks the crystal's symmetry. For 107 bulk crystals with that warning, the HSE06 gaps were within 0.1 eV of VASP's. Its effect on the slabs is untested.", "warnings": ["Only those faces of In₂O₃ that have small cells were tried, so it may have one of lower energy.", "Nothing tests how far the two crystals would react in time, or whether this interface could be grown. Other faces, endings or oxygen contents can give very different values."], "caution": "Some of these results are doubtful; see the notes after them.", "substrate": {"formula": "In2O3", "space_group": "Ia-3", "lattice_lengths_A": [10.15, 10.15, 10.15], "face": "(110)", "cells_in_the_ending": 1, "outer_planes_before_relaxing": "In₃O₃, InO₃ at 0.4 Å, InO₃ at 1.8 Å, In₃O₂ at 2.1 Å", "on_the_relaxed_bare_face": "each element's outermost atom lies at a depth of 0.0 Å for O and 0.2 Å for In", "hse06_gap_eV": 2.6, "r2scan_rvv10_gap_without_spin_orbit_coupling_eV": 1.61, "spin_orbit_coupling_included": true, "bare_ionisation_energy_eV": 7.11, "bare_electron_affinity_eV": 4.51}, "film": {"formula": "SiO2", "space_group": "I-42d", "lattice_lengths_A": [4.886, 4.886, 7.298], "face": "(100)", "cells_in_the_ending": 1, "outer_planes_before_relaxing": "O, O at 0.7 Å, Si₂ at 1.2 Å, O at 1.7 Å (the cut goes through a plane of O₂, and leaves it partly filled, with O)", "on_the_relaxed_bare_face": "each element's outermost atom lies at a depth of 0.0 Å for O and 1.1 Å for Si", "note": "The lattice lengths are the unstrained crystal's, and the bare levels the strained film's.", "hse06_gap_eV": 7.83, "r2scan_rvv10_gap_without_spin_orbit_coupling_eV": 6.53, "spin_orbit_coupling_included": false, "bare_ionisation_energy_eV": 9.74, "bare_electron_affinity_eV": 1.92}, "fit": "2 cells of SiO₂(100) on 1 of In₂O₃(110), with [011] along [1-1-1], in 72.9 Å² and 216 atoms; the film is strained by +3.9% and −1.7% in the plane and +0.9% along its normal", "values": {"valence_offset_eV": -0.84, "conduction_offset_eV": 4.39, "work_of_separation_J_per_m2": 1.21, "shortest_distance_across_A": 1.6, "interface_dipole_eV": 1.8, "alignment": "straddling (type I), with the lower conduction edge in In₂O₃ and the higher valence edge in In₂O₃"}, "standard_errors": {"valence_offset_eV": 0.08, "conduction_offset_eV": 0.08, "interface_dipole_eV": 0.08}, "definitions": {"valence_offset_eV": "The film's valence edge less the substrate's.", "conduction_offset_eV": "The film's conduction edge less the substrate's.", "work_of_separation_J_per_m2": "The energy to part the interface into two relaxed slabs, with the film still strained.", "shortest_distance_across_A": "The shortest distance between an atom of the substrate and one of the film.", "interface_dipole_eV": "How far joining raises the film's levels against the substrate's, from where a common vacuum level puts them.", "standard_errors": "Rough allowances for tied endings, a field in a slab, charge in r²SCAN's bands or a semimetal's gap on the k-mesh. They aren't statistical, and leave out the method's own error."}, "search": ["the learned potential PET-MAD, with D3's dispersion, relaxed 64 placings of 2 pairs of endings, and has a work of separation of 1.22 J/m² for this one", "In₂O₃ ends, before relaxing and in one cell of its face, in In₃O₃, InO₃ at 0.4 Å, InO₃ at 1.8 Å, In₃O₂ at 2.1 Å", "SiO₂ ends, before relaxing and in one cell of its face, in O, O at 0.7 Å, Si₂ at 1.2 Å, O at 1.7 Å (the cut goes through a plane of O₂, and leaves it partly filled, with O)"], "other_endings": ["in the same DFT with In₂O₃ ending in InO₃, In₃O₂ at 0.4 Å, O at 0.6 Å, In₃O₃ at 2.0 Å, which ranks 0.09 J/m² behind: valence offset −0.07 eV, conduction offset +5.15 eV, dipole +2.53 eV and work of separation 1.11 J/m², with a bare ionisation energy of 7.15 eV for In₂O₃ and Si–O nearest across (its joined cell's furthest atom, of O, moved 2.41 Å; less sure, for a field in a slab, next to no gap in the joined cell, states deep in a bare slab's gap, a rearranged joined cell, a rearranged bare slab and the start of a reaction or of mixing)"], "bonding": "shortest distance across 1.60 Å (Si–O, the film's atom first); contacts within 1.17 times their covalent radii and 0.7 Å of both atoms' shortest: Si–O 2.7 per nm² at 1.60–1.64 Å, O–In 2.7 per nm² at 2.00–2.08 Å", "structure": {"cell_A": [[8.79, 0.0, 0.0], [-2.93, 8.288, 0.0], [0.0, 0.0, 56.0]], "symbols": "O O In O In In O In O O In O O O In In O O O In O O In O In In O In O O In O O O In In O O O In O O In O In In O In O O In O O O In In O O O In O O In O In In O In O O In O O O In In O O O In O O In O In In O In O O In O O O In In O O O In O O In O In In O In O O In O O O In In O O O In O O Si Si O O O O Si Si O O O O Si Si O O O O Si Si O O O O Si Si O O O O Si Si O O O O Si Si O O O O Si Si O O O O Si Si O O O O Si Si O O O O Si Si O O O O Si Si O O O O Si Si O O O O Si Si O O O O Si Si O O O O Si Si O O", "substrate_atoms": 120, "positions_from_the_learned_potential_A": [[5.24, 4.04, 7.46], [7.97, 2.08, 7.51], [1.26, 2.32, 7.75], [2.67, 6.65, 7.68], [1.46, 8.29, 7.87], [-1.46, 4.17, 7.88], [3.27, 1.74, 7.69], [4.65, 6.02, 8.04], [-2.01, 6.25, 7.99], [0.71, 4.32, 7.97], [4.57, 2.97, 9.2], [0.42, 7.23, 9.38], [0.98, 1.2, 9.48], [5.42, 0.96, 9.44], [7.53, 1.32, 9.53], [1.67, 5.47, 9.46], [4.9, 7.5, 9.68], [6.7, 3.36, 9.76], [3.73, 4.88, 9.69], [-1.68, 7.34, 9.78], [0.86, 4.14, 10.98], [3.62, 2.29, 11.04], [4.19, 0.14, 11.11], [6.53, 5.86, 11.28], [1.47, 2.06, 11.37], [4.38, 6.21, 11.34], [2.23, 6.55, 11.38], [-1.25, 4.0, 11.59], [8.11, 1.84, 11.61], [-0.83, 8.26, 11.66], [1.66, 5.04, 12.88], [5.01, 7.53, 12.96], [5.01, 0.75, 12.96], [3.89, 4.94, 13.02], [4.2, 2.83, 13.12], [-1.66, 6.97, 13.12], [6.29, 3.24, 13.22], [1.97, 2.9, 13.28], [-0.43, 5.16, 13.29], [7.13, 1.17, 13.36], [-0.69, 8.17, 14.59], [1.97, 6.18, 14.66], [4.2, 6.35, 14.68], [-0.43, 2.22, 14.85], [-1.47, 4.14, 14.92], [4.4, 0.0, 14.92], [6.29, 6.06, 14.98], [1.66, 1.93, 15.16], [3.89, 2.11, 15.18], [6.55, 0.11, 15.24], [-1.27, 7.11, 16.47], [6.29, 3.13, 16.55], [3.89, 5.39, 16.55], [-0.43, 5.05, 16.61], [1.66, 5.46, 16.71], [7.52, 1.31, 16.71], [1.97, 3.35, 16.81], [0.85, 7.53, 16.87], [0.85, 0.76, 16.87], [4.2, 3.25, 16.95], [3.78, 8.29, 18.18], [-2.24, 6.44, 18.25], [7.13, 4.28, 18.26], [3.62, 1.74, 18.44], [4.4, 6.22, 18.51], [1.47, 2.07, 18.51], [-0.69, 2.41, 18.57], [1.66, 8.15, 18.75], [2.24, 5.99, 18.77], [5.01, 4.15, 18.83], [7.52, 0.9, 20.06], [2.08, 3.39, 20.14], [-0.85, 4.9, 20.14], [0.96, 0.79, 20.2], [-1.66, 6.97, 20.3], [4.2, 2.83, 20.3], [0.43, 7.38, 20.4], [4.9, 7.04, 20.46], [5.43, 1.02, 20.46], [1.27, 5.32, 20.54], [5.17, 4.03, 21.77], [7.83, 2.04, 21.83], [1.27, 2.21, 21.85], [2.5, 6.37, 22.03], [4.4, 0.0, 22.09], [-1.47, 4.14, 22.09], [3.36, 1.92, 22.16], [4.59, 6.08, 22.34], [-1.97, 6.25, 22.35], [0.69, 4.26, 22.42], [4.62, 2.96, 23.62], [0.42, 7.29, 23.76], [0.97, 1.2, 23.69], [5.44, 0.95, 23.74], [7.52, 1.32, 23.88], [1.65, 5.44, 23.89], [4.9, 7.47, 24.01], [6.77, 3.45, 24.09], [3.76, 4.85, 23.97], [-1.66, 7.39, 24.12], [0.97, 4.11, 25.5], [3.56, 2.29, 25.38], [4.26, 0.18, 25.44], [6.52, 6.01, 25.7], [1.48, 2.06, 25.6], [4.4, 6.06, 25.59], [2.33, 6.63, 25.6], [-1.16, 4.1, 25.99], [-0.6, 1.74, 25.87], [2.14, 0.08, 26.11], [1.78, 5.44, 27.35], [5.65, 7.43, 28.55], [5.27, 0.91, 27.1], [3.75, 4.84, 27.12], [4.4, 2.87, 27.33], [-1.48, 6.98, 27.5], [6.37, 3.39, 27.45], [2.95, 2.34, 28.68], [-0.26, 5.4, 27.54], [7.14, 1.39, 27.65], [3.02, 2.38, 48.54], [-0.16, 6.83, 47.82], [-1.78, 6.4, 47.48], [0.96, 7.45, 46.93], [4.35, 0.65, 46.91], [1.82, 6.47, 46.05], [-1.9, 7.2, 46.02], [4.34, 6.91, 45.3], [2.91, 6.36, 44.81], [5.82, 7.39, 44.84], [2.9, 4.8, 44.39], [3.3, 2.34, 43.57], [2.39, 7.27, 43.59], [-0.08, 6.87, 42.82], [4.33, 2.2, 42.34], [1.37, 7.4, 42.34], [4.31, 0.66, 41.86], [1.83, 6.47, 41.1], [-1.99, 7.28, 41.1], [4.32, 6.87, 40.35], [2.86, 6.35, 39.87], [5.77, 7.4, 39.87], [2.85, 4.8, 39.39], [3.3, 2.33, 38.64], [2.41, 7.28, 38.64], [-0.08, 6.87, 37.89], [4.33, 2.2, 37.41], [1.37, 7.4, 37.41], [4.31, 0.66, 36.93], [1.83, 6.47, 36.17], [-1.99, 7.28, 36.17], [4.32, 6.87, 35.42], [2.86, 6.35, 34.94], [5.77, 7.4, 34.94], [2.85, 4.81, 34.48], [3.39, 2.42, 33.68], [2.3, 7.29, 33.77], [-0.21, 7.58, 32.79], [4.44, 2.44, 32.44], [1.39, 7.67, 32.5], [4.75, 0.89, 32.1], [1.7, 6.64, 31.32], [-2.04, 6.83, 30.93], [4.17, 6.33, 30.48], [2.59, 6.17, 30.06], [5.41, 7.32, 30.16], [2.2, 4.6, 29.77], [2.21, 6.94, 28.72], [5.95, 6.52, 48.54], [5.7, 2.69, 47.82], [4.08, 2.26, 47.48], [6.82, 3.31, 46.93], [-1.51, 4.8, 46.91], [7.68, 2.33, 46.05], [3.96, 3.06, 46.02], [1.41, 2.76, 45.3], [-0.02, 2.21, 44.81], [2.89, 3.25, 44.84], [-0.03, 0.66, 44.39], [6.23, 6.48, 43.57], [-0.54, 3.13, 43.59], [5.78, 2.73, 42.82], [-1.53, 6.35, 42.34], [7.23, 3.26, 42.34], [-1.55, 4.8, 41.86], [7.69, 2.33, 41.1], [3.87, 3.13, 41.1], [1.39, 2.73, 40.35], [-0.07, 2.2, 39.87], [2.84, 3.26, 39.87], [-0.08, 0.66, 39.39], [6.23, 6.47, 38.64], [-0.52, 3.13, 38.64], [5.78, 2.73, 37.89], [-1.53, 6.35, 37.41], [7.23, 3.26, 37.41], [-1.55, 4.8, 36.93], [7.69, 2.33, 36.17], [3.87, 3.13, 36.17], [1.39, 2.73, 35.42], [-0.07, 2.2, 34.94], [2.84, 3.26, 34.94], [-0.07, 0.66, 34.54], [6.2, 6.65, 33.59], [-0.53, 2.95, 33.63], [5.77, 3.28, 32.85], [-1.45, 6.59, 32.43], [7.32, 3.56, 32.47], [-0.95, 5.08, 32.45], [7.6, 2.98, 31.01], [3.82, 3.12, 31.13], [1.37, 2.27, 30.83], [-0.14, 1.97, 30.3], [2.59, 3.04, 30.07], [8.05, 0.51, 30.73], [-0.1, 2.07, 28.71]], "relaxed_positions_A": [[5.24, 4.04, 7.46], [7.97, 2.08, 7.51], [1.26, 2.32, 7.75], [2.67, 6.65, 7.68], [1.46, 8.29, 7.87], [-1.46, 4.17, 7.88], [3.27, 1.74, 7.69], [4.65, 6.02, 8.04], [-2.01, 6.25, 7.99], [0.71, 4.32, 7.97], [4.57, 2.97, 9.2], [0.42, 7.23, 9.38], [0.98, 1.2, 9.48], [5.42, 0.96, 9.44], [7.53, 1.32, 9.53], [1.67, 5.47, 9.46], [4.9, 7.5, 9.68], [6.7, 3.36, 9.76], [3.73, 4.88, 9.69], [-1.68, 7.34, 9.78], [0.86, 4.14, 10.98], [3.62, 2.29, 11.04], [4.19, 0.14, 11.11], [6.53, 5.86, 11.28], [1.47, 2.06, 11.37], [4.38, 6.21, 11.34], [2.23, 6.55, 11.38], [-1.25, 4.0, 11.59], [8.11, 1.84, 11.61], [-0.83, 8.26, 11.66], [1.66, 5.04, 12.88], [5.01, 7.53, 12.96], [5.01, 0.75, 12.96], [3.89, 4.94, 13.02], [4.2, 2.83, 13.12], [-1.66, 6.97, 13.12], [6.29, 3.24, 13.22], [1.97, 2.9, 13.28], [-0.43, 5.16, 13.29], [7.13, 1.17, 13.36], [-0.69, 8.17, 14.59], [1.97, 6.18, 14.66], [4.2, 6.35, 14.68], [-0.43, 2.22, 14.85], [-1.47, 4.14, 14.92], [4.4, 0.0, 14.92], [6.29, 6.06, 14.98], [1.66, 1.93, 15.16], [3.89, 2.11, 15.18], [6.55, 0.11, 15.24], [-1.27, 7.11, 16.47], [6.29, 3.13, 16.55], [3.89, 5.39, 16.55], [-0.43, 5.05, 16.61], [1.66, 5.46, 16.71], [7.52, 1.31, 16.71], [1.97, 3.35, 16.81], [0.85, 7.53, 16.87], [0.85, 0.76, 16.87], [4.2, 3.25, 16.95], [3.78, 8.29, 18.18], [-2.24, 6.44, 18.25], [7.13, 4.28, 18.26], [3.62, 1.74, 18.44], [4.4, 6.22, 18.51], [1.47, 2.07, 18.51], [-0.69, 2.41, 18.57], [1.66, 8.15, 18.75], [2.24, 5.99, 18.77], [5.01, 4.15, 18.83], [7.52, 0.9, 20.06], [2.08, 3.39, 20.14], [-0.85, 4.9, 20.14], [0.96, 0.79, 20.2], [-1.66, 6.97, 20.3], [4.2, 2.83, 20.3], [0.43, 7.38, 20.4], [4.9, 7.04, 20.46], [5.43, 1.02, 20.46], [1.27, 5.32, 20.54], [5.17, 4.03, 21.77], [7.83, 2.04, 21.83], [1.27, 2.21, 21.85], [2.5, 6.37, 22.03], [4.4, 0.0, 22.09], [-1.47, 4.14, 22.09], [3.36, 1.92, 22.16], [4.59, 6.08, 22.34], [-1.97, 6.25, 22.35], [0.69, 4.26, 22.42], [4.62, 2.96, 23.63], [0.42, 7.28, 23.75], [0.97, 1.21, 23.7], [5.45, 0.95, 23.74], [7.52, 1.32, 23.89], [1.65, 5.44, 23.9], [4.9, 7.47, 24.01], [6.77, 3.45, 24.1], [3.77, 4.85, 23.97], [-1.67, 7.39, 24.13], [0.96, 4.11, 25.5], [3.56, 2.29, 25.38], [4.26, 0.18, 25.44], [6.51, 6.01, 25.71], [1.48, 2.06, 25.62], [4.39, 6.06, 25.6], [2.32, 6.63, 25.6], [-1.16, 4.1, 26.01], [-0.6, 1.72, 25.88], [2.13, 0.06, 26.11], [1.79, 5.44, 27.36], [5.62, 7.44, 28.53], [5.27, 0.91, 27.09], [3.75, 4.83, 27.11], [4.4, 2.87, 27.34], [-1.49, 6.98, 27.5], [6.38, 3.38, 27.46], [2.92, 2.34, 28.65], [-0.25, 5.41, 27.54], [7.13, 1.37, 27.66], [3.02, 2.38, 48.51], [-0.16, 6.83, 47.79], [-1.78, 6.4, 47.44], [0.96, 7.46, 46.9], [4.35, 0.65, 46.88], [1.82, 6.48, 46.02], [-1.9, 7.2, 45.99], [4.34, 6.91, 45.27], [2.91, 6.36, 44.78], [5.82, 7.39, 44.81], [2.9, 4.81, 44.36], [3.3, 2.34, 43.54], [2.39, 7.27, 43.56], [-0.08, 6.87, 42.79], [4.33, 2.2, 42.31], [1.37, 7.4, 42.31], [4.31, 0.66, 41.83], [1.83, 6.47, 41.07], [-1.99, 7.28, 41.07], [4.32, 6.87, 40.32], [2.86, 6.35, 39.84], [5.77, 7.4, 39.84], [2.85, 4.8, 39.36], [3.3, 2.33, 38.61], [2.41, 7.28, 38.61], [-0.08, 6.87, 37.86], [4.33, 2.2, 37.38], [1.37, 7.4, 37.38], [4.31, 0.66, 36.9], [1.83, 6.47, 36.14], [-1.99, 7.28, 36.14], [4.32, 6.87, 35.39], [2.86, 6.35, 34.91], [5.77, 7.4, 34.91], [2.84, 4.81, 34.45], [3.38, 2.42, 33.64], [2.3, 7.3, 33.74], [-0.21, 7.58, 32.77], [4.44, 2.44, 32.41], [1.39, 7.68, 32.48], [4.75, 0.89, 32.06], [1.69, 6.64, 31.3], [-2.03, 6.85, 30.91], [4.18, 6.33, 30.49], [2.6, 6.18, 30.06], [5.4, 7.32, 30.15], [2.2, 4.61, 29.74], [2.26, 6.95, 28.71], [5.95, 6.52, 48.51], [5.7, 2.69, 47.79], [4.08, 2.26, 47.44], [6.82, 3.31, 46.9], [-1.51, 4.8, 46.88], [7.68, 2.33, 46.02], [3.96, 3.06, 45.99], [1.41, 2.76, 45.27], [-0.02, 2.21, 44.78], [2.89, 3.25, 44.81], [-0.03, 0.66, 44.36], [6.23, 6.48, 43.54], [-0.54, 3.13, 43.56], [5.78, 2.73, 42.79], [-1.53, 6.35, 42.31], [7.23, 3.26, 42.31], [-1.55, 4.8, 41.83], [7.69, 2.33, 41.07], [3.87, 3.14, 41.07], [1.39, 2.73, 40.32], [-0.07, 2.2, 39.84], [2.84, 3.26, 39.84], [-0.08, 0.66, 39.36], [6.23, 6.47, 38.61], [-0.52, 3.14, 38.61], [5.78, 2.73, 37.86], [-1.53, 6.35, 37.38], [7.23, 3.26, 37.38], [-1.55, 4.8, 36.9], [7.69, 2.33, 36.14], [3.87, 3.14, 36.14], [1.39, 2.73, 35.39], [-0.07, 2.2, 34.91], [2.84, 3.26, 34.91], [-0.07, 0.66, 34.51], [6.19, 6.65, 33.55], [-0.53, 2.95, 33.59], [5.76, 3.28, 32.83], [-1.45, 6.59, 32.41], [7.32, 3.56, 32.45], [-0.97, 5.08, 32.41], [7.59, 2.98, 30.98], [3.83, 3.12, 31.09], [1.37, 2.27, 30.82], [-0.14, 1.98, 30.29], [2.59, 3.04, 30.05], [8.04, 0.52, 30.71], [-0.09, 2.08, 28.69]], "largest_force_eV_per_A": 0.048}, "notes_on_the_results": {"warnings": ["The slab of In₂O₃ carries a field, by which its levels are put 0.14 eV lower at the interface than in its middle. The values are less sure for that.", "The slab of SiO₂ carries a field, by which its levels are put 0.53 eV higher at the interface than in its middle. The values are less sure for that.", "Alone, the slab of SiO₂ has states deep in its gap, as a face that isn't fully reconstructed does. Its bare levels, the dipole and the work may therefore be far from a real surface's, and so may the line-up where the crystals hardly bond.", "The joined cell has rearranged, moving an atom of O in In₂O₃ by 1.5 Å and an atom of O in SiO₂ by 1.4 Å, and another search could end elsewhere.", "The crystals have begun to react or mix, and the values include that. These atoms have lost at least half of their shortest bonds to their own crystal, and are bonded to the other: 2 O of In₂O₃ (from In to Si).", "Alone, the slab of SiO₂ has rearranged, moving an atom of O by 2.1 Å. Its bare levels are that slab's, and the work is measured against it."]}, "run_times": ["structure search with the learned potential PET-MAD and D3 (216 atoms): 966 s on 16 vCPUs (AMD EPYC).", "r²SCAN+rVV10 potentials and edges of a bulk crystal in our DFT code, 2 runs (6 to 40 atoms): 6 to 42 s each on 16 vCPUs (AMD EPYC, Intel Xeon).", "HSE06 band edges of a bulk crystal in our DFT code (40 atoms): 15 s on 60 vCPUs (AMD EPYC).", "HSE06 band edges of a bulk crystal in our DFT code (6 atoms): 8 s on 16 vCPUs (AMD EPYC).", "r²SCAN+rVV10 relaxation of a slab in our DFT code, 5 runs (96 to 216 atoms): 61 to 402 s each on 16 vCPUs (AMD EPYC, Intel Xeon).", "r²SCAN+rVV10 single point of a slab in our DFT code, 2 runs (216 atoms): 339 to 404 s each on 60 vCPUs (Intel Xeon).", "r²SCAN+rVV10 single point of a slab in our DFT code, 3 runs (96 to 120 atoms): 124 to 203 s each on 16 vCPUs (AMD EPYC, Intel Xeon)."]}